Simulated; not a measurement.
{"material": "Pnma PtGe(101) on I4/mcm SrS₂(112)", "family": "metals on semiconductors and insulators", "design": {"substrate": "SrS2", "film": "PtGe", "fit": 1}, "method": "One abrupt interface between two stoichiometric slabs in vacuum, at 0 K, with the film strained to the substrate. Indices are on the axes of each space group's standard setting. Each crystal was relaxed beforehand in r²SCAN+rVV10 in VASP. The learned potential PET-MAD ranked its faces and endings, and with D3 chose the arrangement, and but for magnetic metals and some other magnets set the film's thinning and inner displacements and each slab's far face, which DFT holds as they are. r²SCAN+rVV10 in our DFT code (PAW, 480 eV, dipole correction) relaxed up to 6 Å on each side of the interface, and the same atoms of each slab alone, for up to three pairs of endings. The values are those of the pair with the highest work of separation less the cost of its two cuts, which is the potential's less what the bare slabs gain in DFT. Band edges are those of the unstrained bulk crystals in HSE06, plus any spin–orbit shift from r²SCAN in VASP, lined up by the atoms' potentials in each slab's middle, and followed to the interface along any field there.", "check_against_measurements": {"summary": "The barriers were compared with published measurements on 249 pairs, whatever face was measured and with a pair's two barriers related by its measured gap, and were 0.45 eV off for electrons and 0.53 for holes (root mean square), with the largest misses on wide gaps. Their differences between two substrates under one metal beat predicting none, though for electrons only narrowly without the gaps of over 5 eV, but those between two metals on one substrate didn't: they were 0.44 eV off against 0.38, though 70% of those measured at 0.2 eV or more had the right sign. The works were compared with those of 62 pairs, mostly from liquid drops on ceramics or glass and then raised by 28% (the median by which the solid metals' calculated surface energies exceed their liquids' measured surface tensions), and were 0.76 J/m² too high on average, most of all on nitrides, SiC and diamond, and their differences were worse than predicting none (1.04 against 0.54 J/m²). The dipole is unchecked. Where two metals' barriers were calculated to differ by 0.65 eV or more, the measured difference was typically a third of that, so a ranking of metals is the calculation's, and may not hold in real contacts. The 25 electron barriers that were calculated at 0.6 eV or less, with 1.5 eV or more for holes, were 0.5 eV too low on average. About a fifth of the library was added after this comparison: most of its magnets, ordered alloys and semimetals, every crystal of over 24 atoms, and those with Pr, Nd or a noble gas. Eleven electron barriers with those metals, seven of them Cr's, were then 0.77 eV off, or 0.43 without Cr on BN, which was 2.2 eV too low. Three more were stopped unfinished.", "properties": {"electron barrier": {"bar": "missed, with an error in a change of substrate of 0.63 eV, against a bar of 0.40 and 1.31 for predicting no change", "least_change_taken_as_resolved": "0.65 eV"}, "hole barrier": {"bar": "missed, with an error in a change of substrate of 0.80 eV, against a bar of 0.40 and 1.71 for predicting no change", "least_change_taken_as_resolved": "0.8 eV"}}, "failed": {"a barrier's change between two metals on one substrate": "an error of 0.44 eV, against a bar of 0.40 and 0.38 for predicting no change", "work of separation": "an error in a change of 1.04 J/m², against a bar of 0.45 and 0.54 for predicting no change"}}, "known_limit": "Against measurements of liquid metals on crystals with a gap, this method's works of separation did worse than predicting no change. They are those of ideal, clean faces, and can be many times the measured ones, above all on diamond, SiC and nitrides. Our DFT code often warns that a k-mesh, which is shifted off Γ, lacks the crystal's symmetry. For 107 bulk crystals with that warning, the HSE06 gaps were within 0.1 eV of VASP's. Its effect on the slabs is untested.", "warnings": ["Nothing tests how far the two crystals would react in time, or whether this interface could be grown. Other faces, endings or oxygen contents can give very different values."], "substrate": {"formula": "SrS2", "space_group": "I4/mcm", "lattice_lengths_A": [6.103, 6.103, 7.635], "face": "(112)", "cells_in_the_ending": 1, "outer_planes_before_relaxing": "S, Sr₂S₂ at 0.7 Å, S at 1.4 Å, S at 2.9 Å", "on_the_relaxed_bare_face": "each element's outermost atom lies at a depth of 0.0 Å for S and 0.8 Å for Sr", "hse06_gap_eV": 2.38, "r2scan_rvv10_gap_without_spin_orbit_coupling_eV": 1.68, "spin_orbit_coupling_included": true, "bare_ionisation_energy_eV": 4.36, "bare_electron_affinity_eV": 1.98}, "film": {"formula": "PtGe", "space_group": "Pnma", "lattice_lengths_A": [5.757, 3.713, 6.092], "face": "(101)", "cells_in_the_ending": 1, "outer_planes_before_relaxing": "Pt₂Ge, Ge at 0.9 Å, Ge at 1.7 Å, Pt₂Ge at 2.5 Å", "on_the_relaxed_bare_face": "each element's outermost atom lies at a depth of 0.0 Å for Ge and 0.2 Å for Pt", "note": "The lattice lengths are the unstrained crystal's, and the bare levels the strained film's.", "bare_work_function_eV": 4.95}, "fit": "3 cells of PtGe(101) on 2 of SrS₂(112), with [10-1] along [1-10], in 99.5 Å² and 156 atoms; the film is strained by +3.5% and +3.0% in the plane and −2.5% along its normal", "values": {"electron_barrier_eV": 1.58, "hole_barrier_eV": 0.8, "work_of_separation_J_per_m2": 1.12, "shortest_distance_across_A": 2.41, "interface_dipole_eV": 1.39}, "standard_errors": {}, "definitions": {"electron_barrier_eV": "The substrate's conduction edge less the Fermi level.", "hole_barrier_eV": "The Fermi level less the substrate's valence edge.", "work_of_separation_J_per_m2": "The energy to part the interface into two relaxed slabs, with the film still strained.", "shortest_distance_across_A": "The shortest distance between an atom of the substrate and one of the film.", "interface_dipole_eV": "How far joining raises the film's levels against the substrate's, from where a common vacuum level puts them."}, "search": ["the learned potential PET-MAD, with D3's dispersion, relaxed 32 placings of 2 pairs of endings, and has a work of separation of 1.19 J/m² for this one", "SrS₂ ends, before relaxing and in one cell of its face, in S, Sr₂S₂ at 0.7 Å, S at 1.4 Å, S at 2.9 Å", "PtGe ends, before relaxing and in one cell of its face, in Pt₂Ge, Ge at 0.9 Å, Ge at 1.7 Å, Pt₂Ge at 2.5 Å"], "other_endings": ["in the same DFT with PtGe ending in Ge, Pt₂Ge at 0.8 Å, Pt₂Ge at 2.5 Å, which ranks 0.16 J/m² behind: electron barrier 1.79 eV, hole barrier 0.58 eV, dipole +1.35 eV and work of separation 0.97 J/m², with a bare work function of 5.12 eV for PtGe and Ge–S nearest across (its joined cell's furthest atom, of S, moved 1.17 Å; less sure, for the start of a reaction or of mixing)"], "bonding": "shortest distance across 2.41 Å (Pt–S, the film's atom first); contacts within 1.17 times their covalent radii and 0.7 Å of both atoms' shortest: Pt–S 4.0 per nm² at 2.41–2.53 Å, Ge–Sr 4.0 per nm² at 3.06–3.57 Å, Pt–Sr 3.0 per nm² at 3.13–3.76 Å", "structure": {"cell_A": [[0.0, 8.631, 0.0], [-11.523, 0.0, 0.0], [0.0, 0.0, 44.8]], "symbols": "S Sr Sr S S S S Sr Sr S S S S Sr Sr S S S S Sr Sr S S S S Sr Sr S S S S Sr Sr S S S S Sr Sr S S S S Sr Sr S S S S Sr Sr S S S S Sr Sr S S S S Sr Sr S S S S Sr Sr S S S S Sr Sr S S S S Sr Sr S S S Pt Pt Ge Ge Ge Ge Pt Pt Pt Pt Ge Ge Ge Ge Pt Pt Pt Pt Ge Ge Ge Ge Pt Pt Pt Pt Ge Ge Ge Ge Pt Pt Pt Pt Ge Ge Ge Ge Pt Pt Pt Pt Ge Ge Ge Ge Pt Pt Pt Pt Ge Ge Ge Ge Pt Pt Pt Pt Ge Ge Ge Ge Pt Pt Pt Pt Ge Ge Ge Ge Pt Pt", "substrate_atoms": 84, "positions_from_the_learned_potential_A": [[-1.12, 6.47, 6.81], [-4.98, 8.6, 7.63], [-4.98, 4.35, 7.63], [-2.06, 1.1, 7.53], [-2.06, 3.22, 7.53], [-2.72, 6.48, 8.17], [-4.5, 2.16, 9.7], [-2.38, 4.31, 10.39], [-2.38, 0.01, 10.39], [-5.25, 5.42, 10.41], [-5.24, 7.53, 10.41], [-0.31, 2.16, 11.12], [-1.95, 6.47, 12.57], [-5.62, -0.0, 13.26], [-5.62, 4.32, 13.26], [-2.74, 1.11, 13.26], [-2.74, 3.21, 13.26], [-3.53, 6.47, 13.96], [-5.19, 2.16, 15.43], [-3.09, 4.32, 16.12], [-3.09, 0.0, 16.12], [-0.21, 5.42, 16.12], [-0.21, 7.52, 16.12], [-1.0, 2.16, 16.82], [-2.66, 6.47, 18.28], [-0.56, -0.0, 18.98], [-0.56, 4.32, 18.98], [-3.44, 1.11, 18.98], [-3.44, 3.21, 18.98], [-4.23, 6.47, 19.68], [-0.12, 2.13, 21.18], [-3.79, 4.32, 21.77], [-3.84, 0.03, 21.81], [-0.88, 5.46, 21.77], [-0.9, 7.57, 21.82], [-1.74, 2.2, 22.56], [-3.26, 6.55, 23.85], [-1.39, 0.13, 24.73], [-1.25, 4.41, 24.55], [-4.41, 1.2, 25.23], [-4.13, 3.16, 24.52], [-4.67, 6.44, 25.42], [-6.88, 6.47, 6.81], [-10.74, 8.6, 7.63], [-10.74, 4.35, 7.63], [-7.82, 1.1, 7.53], [-7.82, 3.22, 7.53], [-8.48, 6.48, 8.17], [-10.26, 2.16, 9.7], [-8.14, 4.31, 10.39], [-8.14, 0.01, 10.39], [-11.01, 5.42, 10.41], [-11.01, 7.53, 10.41], [-6.07, 2.16, 11.12], [-7.71, 6.47, 12.57], [-11.38, -0.0, 13.26], [-11.38, 4.32, 13.26], [-8.5, 1.11, 13.26], [-8.5, 3.21, 13.26], [-9.29, 6.47, 13.96], [-10.95, 2.16, 15.43], [-8.85, 4.32, 16.12], [-8.85, 0.0, 16.12], [-5.97, 5.42, 16.12], [-5.97, 7.52, 16.12], [-6.76, 2.16, 16.82], [-8.42, 6.47, 18.28], [-6.32, -0.0, 18.98], [-6.32, 4.32, 18.98], [-9.2, 1.11, 18.98], [-9.2, 3.21, 18.98], [-9.99, 6.47, 19.68], [-5.93, 2.13, 21.16], [-9.53, 4.31, 21.79], [-9.55, 8.6, 21.87], [-6.66, 5.42, 21.86], [-6.69, 7.52, 21.96], [-7.48, 2.08, 22.61], [-9.24, 6.45, 24.08], [-7.11, 8.44, 24.97], [-6.92, 4.26, 24.62], [-9.94, 1.28, 25.08], [-9.86, 3.34, 24.6], [-10.97, 6.64, 25.26], [-5.45, 2.28, 37.76], [-3.52, 6.5, 37.74], [-3.52, 3.91, 37.99], [-3.52, 0.41, 37.36], [-5.44, 6.73, 36.34], [-5.44, 3.17, 35.54], [-5.44, 0.55, 35.49], [-3.52, 4.82, 35.44], [-5.44, 6.78, 33.86], [-3.52, 2.41, 33.87], [-3.52, 8.51, 33.84], [-3.52, 5.04, 33.03], [-5.44, 2.68, 32.26], [-5.45, 7.82, 31.47], [-5.44, 5.24, 31.4], [-3.53, 0.93, 31.48], [-5.41, 2.83, 29.82], [-3.56, 7.26, 29.79], [-3.5, 4.65, 29.72], [-3.57, 1.1, 28.99], [-5.53, 7.42, 28.03], [-5.46, 3.92, 27.48], [-5.48, 1.35, 27.38], [-3.56, 5.57, 27.46], [-9.29, 2.28, 37.76], [-7.36, 6.5, 37.74], [-7.37, 3.91, 37.99], [-7.36, 0.41, 37.36], [-9.28, 6.73, 36.34], [-9.28, 3.17, 35.54], [-9.29, 0.55, 35.49], [-7.36, 4.82, 35.44], [-9.28, 6.78, 33.86], [-7.36, 2.41, 33.87], [-7.36, 8.51, 33.84], [-7.36, 5.04, 33.03], [-9.28, 2.68, 32.26], [-9.29, 7.83, 31.48], [-9.3, 5.25, 31.4], [-7.36, 0.93, 31.46], [-9.31, 2.8, 29.82], [-7.38, 7.16, 29.9], [-7.39, 4.55, 29.77], [-7.36, 1.08, 28.97], [-9.2, 7.39, 27.96], [-9.28, 3.93, 27.22], [-9.2, 1.32, 27.36], [-7.39, 5.59, 27.52], [-1.61, 2.28, 37.76], [-11.2, 6.5, 37.74], [-11.21, 3.91, 37.99], [-11.2, 0.41, 37.36], [-1.59, 6.73, 36.34], [-1.59, 3.17, 35.54], [-1.6, 0.55, 35.49], [-11.2, 4.82, 35.44], [-1.6, 6.78, 33.86], [-11.2, 2.41, 33.87], [-11.2, 8.51, 33.84], [-11.2, 5.04, 33.03], [-1.6, 2.68, 32.26], [-1.59, 7.84, 31.42], [-1.58, 5.32, 31.42], [-11.22, 0.93, 31.46], [-1.64, 2.93, 29.88], [-11.14, 7.23, 29.77], [-11.2, 4.6, 29.68], [-11.1, 1.06, 28.95], [-1.6, 7.39, 28.0], [-1.64, 3.86, 27.53], [-1.58, 1.27, 27.63], [-11.19, 5.56, 27.43]], "relaxed_positions_A": [[-1.12, 6.47, 6.81], [-4.98, 8.6, 7.63], [-4.98, 4.35, 7.63], [-2.06, 1.1, 7.53], [-2.06, 3.22, 7.53], [-2.72, 6.48, 8.17], [-4.5, 2.16, 9.7], [-2.38, 4.31, 10.39], [-2.38, 0.01, 10.39], [-5.25, 5.42, 10.41], [-5.24, 7.53, 10.41], [-0.31, 2.16, 11.12], [-1.95, 6.47, 12.57], [-5.62, 0.0, 13.26], [-5.62, 4.32, 13.26], [-2.74, 1.11, 13.26], [-2.74, 3.21, 13.26], [-3.53, 6.47, 13.96], [-5.19, 2.16, 15.43], [-3.09, 4.32, 16.12], [-3.09, 0.0, 16.12], [-0.21, 5.42, 16.12], [-0.21, 7.52, 16.12], [-1.0, 2.16, 16.82], [-2.66, 6.47, 18.28], [-0.56, 0.0, 18.98], [-0.56, 4.32, 18.98], [-3.44, 1.11, 18.98], [-3.44, 3.21, 18.98], [-4.23, 6.47, 19.68], [-0.11, 2.13, 21.17], [-3.78, 4.33, 21.77], [-3.84, 0.05, 21.85], [-0.88, 5.47, 21.76], [-0.91, 7.58, 21.81], [-1.73, 2.22, 22.55], [-3.26, 6.54, 23.84], [-1.38, 0.15, 24.79], [-1.2, 4.42, 24.55], [-4.48, 1.18, 25.21], [-4.09, 3.11, 24.45], [-4.68, 6.43, 25.4], [-6.88, 6.47, 6.81], [-10.74, 8.6, 7.63], [-10.74, 4.35, 7.63], [-7.82, 1.1, 7.53], [-7.82, 3.22, 7.53], [-8.48, 6.48, 8.17], [-10.26, 2.16, 9.7], [-8.14, 4.31, 10.39], [-8.14, 0.01, 10.39], [-11.01, 5.42, 10.41], [-11.01, 7.53, 10.41], [-6.07, 2.16, 11.12], [-7.71, 6.47, 12.57], [-11.38, 0.0, 13.26], [-11.38, 4.32, 13.26], [-8.5, 1.11, 13.26], [-8.5, 3.21, 13.26], [-9.29, 6.47, 13.96], [-10.95, 2.16, 15.43], [-8.85, 4.32, 16.12], [-8.85, 0.0, 16.12], [-5.97, 5.42, 16.12], [-5.97, 7.52, 16.12], [-6.76, 2.16, 16.82], [-8.42, 6.47, 18.28], [-6.32, 0.0, 18.98], [-6.32, 4.32, 18.98], [-9.2, 1.11, 18.98], [-9.2, 3.21, 18.98], [-9.99, 6.47, 19.68], [-5.92, 2.14, 21.13], [-9.52, 4.3, 21.78], [-9.56, 8.6, 21.89], [-6.67, 5.42, 21.86], [-6.69, 7.54, 21.96], [-7.47, 2.11, 22.57], [-9.26, 6.41, 24.05], [-7.13, 8.38, 25.01], [-6.87, 4.23, 24.62], [-9.91, 1.28, 25.1], [-9.82, 3.34, 24.57], [-10.94, 6.68, 25.3], [-5.45, 2.32, 37.79], [-3.51, 6.53, 37.77], [-3.52, 3.94, 38.02], [-3.52, 0.44, 37.39], [-5.43, 6.76, 36.37], [-5.43, 3.2, 35.57], [-5.44, 0.59, 35.52], [-3.52, 4.85, 35.47], [-5.44, 6.81, 33.88], [-3.52, 2.44, 33.9], [-3.52, 8.54, 33.86], [-3.52, 5.07, 33.05], [-5.44, 2.71, 32.29], [-5.44, 7.87, 31.51], [-5.45, 5.3, 31.45], [-3.52, 0.98, 31.46], [-5.41, 2.85, 29.87], [-3.63, 7.15, 29.81], [-3.48, 4.6, 29.73], [-3.61, 1.0, 28.99], [-5.58, 7.4, 28.05], [-5.47, 3.92, 27.56], [-5.49, 1.38, 27.4], [-3.52, 5.48, 27.44], [-9.29, 2.32, 37.79], [-7.36, 6.53, 37.77], [-7.37, 3.94, 38.02], [-7.36, 0.44, 37.39], [-9.28, 6.76, 36.37], [-9.28, 3.2, 35.57], [-9.29, 0.59, 35.52], [-7.36, 4.85, 35.47], [-9.28, 6.81, 33.88], [-7.36, 2.44, 33.9], [-7.36, 8.54, 33.86], [-7.36, 5.07, 33.05], [-9.28, 2.71, 32.29], [-9.29, 7.87, 31.5], [-9.28, 5.3, 31.45], [-7.35, 1.0, 31.46], [-9.29, 2.84, 29.86], [-7.37, 7.1, 29.98], [-7.38, 4.55, 29.77], [-7.36, 1.0, 28.99], [-9.16, 7.38, 28.03], [-9.28, 3.92, 27.3], [-9.19, 1.36, 27.4], [-7.39, 5.58, 27.5], [-1.61, 2.32, 37.79], [-11.2, 6.53, 37.77], [-11.21, 3.94, 38.02], [-11.2, 0.44, 37.39], [-1.59, 6.76, 36.37], [-1.59, 3.2, 35.57], [-1.6, 0.59, 35.52], [-11.2, 4.85, 35.47], [-1.6, 6.81, 33.88], [-11.2, 2.44, 33.9], [-11.2, 8.54, 33.86], [-11.2, 5.07, 33.05], [-1.6, 2.71, 32.29], [-1.59, 7.88, 31.43], [-1.59, 5.38, 31.46], [-11.19, 0.98, 31.45], [-1.61, 2.92, 29.94], [-11.12, 7.12, 29.79], [-11.22, 4.56, 29.68], [-11.07, 0.98, 28.97], [-1.62, 7.35, 28.05], [-1.65, 3.75, 27.51], [-1.58, 1.21, 27.72], [-11.25, 5.45, 27.4]], "largest_force_eV_per_A": 0.043}, "run_times": ["structure search with the learned potential PET-MAD and D3 (156 atoms): 398 s on 16 vCPUs (AMD EPYC).", "r²SCAN+rVV10 potentials and edges of a bulk crystal in our DFT code (6 atoms): 5 s on 16 vCPUs (AMD EPYC).", "HSE06 band edges of a bulk crystal in our DFT code (6 atoms): 10 s on 16 vCPUs (AMD EPYC).", "r²SCAN+rVV10 relaxation of a slab in our DFT code, 5 runs (72 to 156 atoms): 83 to 939 s each on 16 vCPUs (Intel Xeon).", "r²SCAN+rVV10 single point of a slab in our DFT code, 2 runs (156 atoms): 232 to 307 s each on 60 vCPUs (Intel Xeon).", "r²SCAN+rVV10 single point of a slab in our DFT code, 3 runs (72 to 84 atoms): 124 to 191 s each on 16 vCPUs (Intel Xeon)."]}